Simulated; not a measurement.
{"formula": "Fr4USe4", "space_group": "I-42m", "property": "magnetic ordering temperature, exchange couplings and magnons", "method": {"name": "r²SCAN+rVV10 fit to collinear orders' energies, with a classical Monte Carlo", "program": "The DFT code and UppASD 6.0.2", "known_error": "Our tests had too few crystals with such spins to give its error."}, "notes": ["These values belong to the calculated collinear order, which may well not be the real one, and another order would have others.", "The Curie–Weiss temperature is much rougher than an ordering temperature, and can have the wrong sign where couplings compete.", "With the same couplings, quantum spins S would have mean-field and Curie–Weiss temperatures (S + 1)/S times as large as these classical ones.", "The remaining notes are on the crystal's structure and ground state.", "Nearly all the compounds of Fr from which the hull is built are copies of like elements' compounds, so a missing competing phase is likelier than usual.", "A partly filled 5f shell has several states in r²SCAN, and a calculation can end in one that is up to 0.1 eV per atom above the lowest, with another gap and another ranking of the magnetic orders.", "The ground state's moments on uranium are the spins alone, without the orbital moments that spin–orbit coupling brings. The real moments on uranium, and their order, may be quite different, or they may vanish.", "r²SCAN puts the filled 5f levels of uranium too high and the empty ones too low, so the real gap may be much wider than r²SCAN's.", "With spin–orbit coupling a gap in r²SCAN+rVV10 is usually too narrow, so it needn't be nearer the real one than the gap without.", "r²SCAN+rVV10 can choose the wrong magnetic order, or give one to a crystal that really has none."], "caution": "Some of these results are doubtful; see the notes after them.", "structure": {"cell": {"a": 7.451, "c": 14.818}, "sites": [["Fr", "8i", 0.1953, 0.1953, 0.3559], ["U", "2a", 0, 0, 0], ["Se", "8i", 0.205, 0.205, 0.1081]], "relaxed_in": "r²SCAN+rVV10", "starting_structure": "a guess, made by putting other elements into another crystal's structure, with its cell estimated from like compounds, by learned potentials and a fit to DFT's volumes"}, "values": {"curie_temperature_K": null}, "ground_state": {"method": "r²SCAN+rVV10", "program": "dft", "energy_above_hull_meV_per_atom": 48, "magnetic_order": "ferromagnetic", "kind_of_order_is_decided_in_this_method": false}, "notes_on_the_results": {"notes": ["The fit is too poor for any of the figures below to be given as a value. Such a misfit comes from couplings of more than two spins, from orbitals that are filled differently in different orders, or from longer couplings than could be fitted.", "The couplings are from the energies of collinear orders, with the relaxed crystal held. 10 runs were made, in cells of up to 36 atoms, of which 1 is left out, for moments that changed their sizes or directions. The k-meshes have 15 to 36 points.", "They are fitted to E = −Σ J e·e over pairs of unit vectors, so a positive J favours parallel spins. There are 2 couplings, out to 9.1 Å, which take in those of longer bonds. Of the couplings, 1 is too small to tell from none, and taken as none. The fit misses the energies by 11 meV per spin, where those energies span 29 meV per spin. The spins are U 2.0 μB, by the orders' net moments. Spin–orbit coupling is left out, and the functional describes the f moments of U badly, so what follows may be far from the truth.", "The chief couplings in meV, each with the first atom's number of such neighbours: U–U +2.57 (4 at 7.45 Å).", "All of one atom's couplings add up to: U +10.3 meV.", "In the model this order is stable against every small turn, so no spiral, canting or other order lies lower.", "In a classical Monte Carlo (UppASD) it orders at 17 K, against 40 K in mean field. In one direction its order has next to no stiffness, since its layers or chains are hardly coupled or since couplings cancel, and a lone layer or chain of such spins never quite orders. So the Monte Carlo's figure is only an estimate: the temperature at which the order spreads across the finite sample that was simulated, or across one of its layers. Whether and where the real crystal orders would depend on its anisotropy and on quantum fluctuations, which are left out. The Curie–Weiss temperature is +40 K for these classical spins.", "Magnons, by UppASD's linear spin-wave theory without anisotropy: their band is 21 meV wide, and some spins twist almost freely, at least in one direction, so no stiffness is given for the long waves.", "The remaining notes are on the crystal's structure and ground state.", "The magnetic order is undecided, since the lowest states are too close to rank with confidence."]}, "run_times": {"this_property": ["r²SCAN+rVV10 single point, 9 runs (spin-polarised): from 1.7 min (18 atoms, 32 k-points) to 18 min (36 atoms, 15 k-points) on 16 vCPUs (Intel Xeon), summing to 68 min.", "r²SCAN+rVV10 single point (36 atoms, 18 k-points, spin-polarised): 2.4 h on 32 vCPUs (Intel Xeon).", "r²SCAN+rVV10 single point, with its SCF unconverged (36 atoms, 18 k-points, spin-polarised): 46 min on 16 vCPUs (Intel Xeon).", "UppASD, classical Heisenberg Monte Carlo temperature scan with the model's ground state and spin waves (2 spins and 4 couplings per cell, supercells of some thousands of spins): 33 s on 16 vCPUs (AMD EPYC).", "Together these used 108 vCPU-hours."]}}